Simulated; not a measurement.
{"material": "Ia-3 Y₂O₃(110) on P6₃/mmc InSe(0001)", "family": "junctions of semiconductors and insulators", "design": {"substrate": "InSe", "film": "Y2O3", "fit": 1}, "method": "One abrupt interface between two stoichiometric slabs in vacuum, at 0 K, with the film strained to the substrate. Indices are on the axes of each space group's standard setting. Each crystal was relaxed beforehand in r²SCAN+rVV10 in VASP. The learned potential PET-MAD ranked its faces and endings, and with D3 chose the arrangement, and but for magnetic metals and some other magnets set the film's thinning and inner displacements and each slab's far face, which DFT holds as they are. r²SCAN+rVV10 in our DFT code (PAW, 480 eV, dipole correction) relaxed up to 6 Å on each side of the interface, and the same atoms of each slab alone, for up to three pairs of endings. The values are those of the pair with the highest work of separation less the cost of its two cuts, which is the potential's less what the bare slabs gain in DFT. Band edges are those of the unstrained bulk crystals in HSE06, plus any spin–orbit shift from r²SCAN in VASP, lined up by the atoms' potentials in each slab's middle, and followed to the interface along any field there.", "check_against_measurements": {"summary": "The valence offsets were compared with published measurements on 103 pairs, whatever face was measured, and the conduction offsets on 40, many of them derived from measured gaps. They were 0.91 and 0.93 eV off (root mean square). Half of the valence offsets were within 0.38 eV, but 19 missed by over 1 eV, and the worst by 3.9 eV. Sorted afterwards, those with a face that is said to be made neutral by a partly filled plane, or with a warning of a field, did no better than predicting no change, and those with a gap of over 6 eV were about 1.2 eV off. The work and the dipole are unchecked. About a fifth of the library was added after this comparison: most of its magnets, ordered alloys and semimetals, every crystal of over 24 atoms, and those with Pr, Nd or a noble gas.", "properties": {"valence offset": {"bar": "missed, with a mean error in a change of 0.92 eV, against a bar of 0.35 and 1.76 for predicting no change", "least_change_taken_as_resolved": "0.95 eV"}, "conduction offset": {"bar": "missed, with a mean error in a change of 0.70 eV, against a bar of 0.35 and 1.42 for predicting no change", "least_change_taken_as_resolved": "0.95 eV"}}}, "warnings": ["Only those faces of Y₂O₃ that have small cells were tried, so it may have one of lower energy.", "Nothing tests how far the two crystals would react in time, or whether this interface could be grown. Other faces, endings or oxygen contents can give very different values."], "substrate": {"formula": "InSe", "space_group": "P6_3/mmc", "lattice_lengths_A": [4.026, 4.026, 16.911], "face": "(0001)", "cells_in_the_ending": 1, "outer_planes_before_relaxing": "Se, In at 1.3 Å", "on_the_relaxed_bare_face": "each element's outermost atom lies at a depth of 0.0 Å for Se and 1.3 Å for In", "hse06_gap_eV": 1.12, "r2scan_rvv10_gap_without_spin_orbit_coupling_eV": 0.81, "spin_orbit_coupling_included": true, "bare_ionisation_energy_eV": 5.69, "bare_electron_affinity_eV": 4.57}, "film": {"formula": "Y2O3", "space_group": "Ia-3", "lattice_lengths_A": [10.585, 10.585, 10.585], "face": "(110)", "cells_in_the_ending": 1, "outer_planes_before_relaxing": "Y₃O₃, YO₃ at 0.4 Å, YO₃ at 1.9 Å, Y₃O₂ at 2.2 Å", "on_the_relaxed_bare_face": "each element's outermost atom lies at a depth of 0.0 Å for O and 0.1 Å for Y", "note": "The lattice lengths are the unstrained crystal's, and the bare levels the strained film's.", "hse06_gap_eV": 5.68, "r2scan_rvv10_gap_without_spin_orbit_coupling_eV": 4.61, "spin_orbit_coupling_included": true, "bare_ionisation_energy_eV": 5.94, "bare_electron_affinity_eV": 0.26}, "fit": "2 cells of Y₂O₃(110) on 11 of InSe(0001), with [001] along [5-4-10], in 154.4 Å² and 332 atoms; the film is strained by +1.9% and −4.4% in the plane and +1.1% along its normal", "values": {"valence_offset_eV": -0.6, "conduction_offset_eV": 3.95, "work_of_separation_J_per_m2": 0.37, "shortest_distance_across_A": 2.84, "interface_dipole_eV": -0.35, "alignment": "straddling (type I), with the lower conduction edge in InSe and the higher valence edge in InSe"}, "standard_errors": {}, "definitions": {"valence_offset_eV": "The film's valence edge less the substrate's.", "conduction_offset_eV": "The film's conduction edge less the substrate's.", "work_of_separation_J_per_m2": "The energy to part the interface into two relaxed slabs, with the film still strained.", "shortest_distance_across_A": "The shortest distance between an atom of the substrate and one of the film.", "interface_dipole_eV": "How far joining raises the film's levels against the substrate's, from where a common vacuum level puts them."}, "search": ["the learned potential PET-MAD, with D3's dispersion, relaxed 32 placings of 2 pairs of endings, and has a work of separation of 0.51 J/m² for this one", "InSe ends, before relaxing and in one cell of its face, in Se, In at 1.3 Å", "Y₂O₃ ends, before relaxing and in one cell of its face, in Y₃O₃, YO₃ at 0.4 Å, YO₃ at 1.9 Å, Y₃O₂ at 2.2 Å"], "other_endings": ["in the same DFT with Y₂O₃ ending in YO₃, Y₃O₂ at 0.4 Å, O at 0.6 Å, Y₃O₃ at 2.1 Å, which ranks 0.03 J/m² behind: valence offset −0.72 eV, conduction offset +3.84 eV, dipole −0.29 eV and work of separation 0.35 J/m², with a bare ionisation energy of 6.12 eV for Y₂O₃ and O–Se nearest across (its joined cell's furthest atom, of O, moved 0.27 Å)"], "bonding": "shortest distance across 2.84 Å (O–Se, the film's atom first); contacts within 1.17 times their covalent radii and 0.7 Å of both atoms' shortest: Y–Se 3.9 per nm² at 3.04–3.48 Å", "structure": {"cell_A": [[-2.013, 10.459, 0.0], [-14.09, -3.486, 0.0], [0.0, 0.0, 56.0]], "symbols": "Se In In Se Se In In Se Se In In Se Se In In Se Se In In Se Se In In Se Se In In Se Se In In Se Se In In Se Se In In Se Se In In Se Se In In Se Se In In Se Se In In Se Se In In Se Se In In Se Se In In Se Se In In Se Se In In Se Se In In Se Se In In Se Se In In Se Se In In Se Se In In Se Se In In Se Se In In Se Se In In Se Se In In Se Se In In Se Se In In Se Se In In Se Se In In Se Se In In Se O Y O O Y Y O O Y O Y O O O Y Y O O O Y O Y O O Y Y O O Y O Y O O O Y Y O O O Y O Y O O Y Y O O Y O Y O O O Y Y O O O Y O Y O O Y Y O O Y O Y O O O Y Y O O O Y O Y O O Y Y O O Y O Y O O O Y Y O O O Y O Y O O Y Y O O Y O Y O O O Y Y O O O Y O Y O O Y Y O O Y O Y O O O Y Y O O O Y O Y O O Y Y O O Y O Y O O O Y Y O O O Y O Y O O Y Y O O Y O Y O O O Y Y O O O Y O Y O O Y Y O O Y O Y O O O Y Y O O O Y", "substrate_atoms": 132, "positions_from_the_learned_potential_A": [[-12.07, 2.33, 6.8], [-10.06, 1.17, 8.07], [-10.06, 1.16, 10.87], [-12.08, 2.32, 12.14], [-10.06, 1.16, 15.27], [-12.08, 2.32, 16.54], [-12.08, 2.32, 19.33], [-10.06, 1.16, 20.59], [-12.08, 2.32, 23.72], [-10.07, 1.16, 24.96], [-10.15, 1.03, 27.74], [-12.1, 2.28, 29.07], [-14.08, 5.82, 6.8], [-12.07, 4.66, 8.07], [-12.08, 4.65, 10.87], [-14.09, 5.81, 12.14], [-12.08, 4.65, 15.27], [-14.09, 5.81, 16.54], [-14.09, 5.81, 19.33], [-12.08, 4.65, 20.59], [-14.09, 5.81, 23.72], [-12.07, 4.64, 24.98], [-12.0, 4.62, 27.78], [-14.06, 5.77, 28.97], [-8.04, 2.33, 6.8], [-6.03, 1.17, 8.07], [-6.04, 1.16, 10.87], [-8.05, 2.32, 12.14], [-6.04, 1.16, 15.27], [-8.05, 2.32, 16.54], [-8.05, 2.32, 19.33], [-6.04, 1.16, 20.59], [-8.05, 2.32, 23.72], [-6.04, 1.15, 24.95], [-6.03, 1.09, 27.72], [-8.11, 2.31, 28.85], [-10.06, 5.82, 6.8], [-8.05, 4.66, 8.07], [-8.05, 4.65, 10.87], [-10.06, 5.81, 12.14], [-8.05, 4.65, 15.27], [-10.06, 5.81, 16.54], [-10.06, 5.81, 19.33], [-8.05, 4.65, 20.59], [-10.06, 5.81, 23.72], [-8.05, 4.66, 24.99], [-8.02, 4.76, 27.79], [-10.05, 5.82, 29.09], [-10.06, -1.16, 6.8], [-10.06, 8.14, 8.07], [-10.06, 8.13, 10.87], [-10.06, -1.16, 12.14], [-10.06, 8.13, 15.27], [-10.06, -1.16, 16.54], [-10.06, -1.16, 19.33], [-10.06, 8.13, 20.59], [-10.06, -1.16, 23.72], [-10.06, 8.14, 24.99], [-10.07, 8.13, 27.79], [-10.07, -1.21, 29.13], [-4.02, 2.33, 6.8], [-2.01, 1.17, 8.07], [-2.01, 1.16, 10.87], [-4.03, 2.32, 12.14], [-2.01, 1.16, 15.27], [-4.03, 2.32, 16.54], [-4.03, 2.32, 19.33], [-2.01, 1.16, 20.59], [-4.03, 2.32, 23.72], [-2.02, 1.17, 24.98], [-1.98, 1.21, 27.77], [-4.09, 2.34, 28.99], [-6.03, 5.82, 6.8], [-4.02, 4.66, 8.07], [-4.03, 4.65, 10.87], [-6.04, 5.81, 12.14], [-4.03, 4.65, 15.27], [-6.04, 5.81, 16.54], [-6.04, 5.81, 19.33], [-4.03, 4.65, 20.59], [-6.04, 5.81, 23.72], [-4.03, 4.66, 25.0], [-4.07, 4.71, 27.8], [-6.04, 5.84, 29.17], [-6.03, -1.16, 6.8], [-6.03, 8.14, 8.07], [-6.04, 8.13, 10.87], [-6.04, -1.16, 12.14], [-6.04, 8.13, 15.27], [-6.04, -1.16, 16.54], [-6.04, -1.16, 19.33], [-6.04, 8.13, 20.59], [-6.04, -1.16, 23.72], [-6.04, 8.13, 24.97], [-6.07, 8.08, 27.77], [-6.02, -1.17, 29.12], [-14.08, -1.16, 6.8], [-12.07, -2.32, 8.07], [-12.08, -2.32, 10.87], [-14.09, -1.16, 12.14], [-12.08, -2.32, 15.27], [-14.09, -1.16, 16.54], [-14.09, -1.16, 19.33], [-12.08, -2.32, 20.59], [-14.09, -1.16, 23.72], [-12.08, -2.32, 24.99], [-12.08, -2.31, 27.78], [-14.08, -1.21, 29.12], [-2.01, 5.82, 6.8], [-14.08, 1.17, 8.07], [-14.09, 1.16, 10.87], [-2.01, 5.81, 12.14], [-14.09, 1.16, 15.27], [-2.01, 5.81, 16.54], [-2.01, 5.81, 19.33], [-14.09, 1.16, 20.59], [-2.01, 5.81, 23.72], [-14.09, 1.16, 25.0], [-14.15, 1.09, 27.81], [-2.03, 5.76, 29.16], [-4.02, 9.3, 6.8], [-2.01, 8.14, 8.07], [-2.01, 8.13, 10.87], [-4.03, 9.3, 12.14], [-2.01, 8.13, 15.27], [-4.03, 9.3, 16.54], [-4.03, 9.3, 19.33], [-2.01, 8.13, 20.59], [-4.03, 9.3, 23.72], [-2.01, 8.13, 24.97], [-2.01, 8.03, 27.77], [-4.01, 9.31, 29.0], [-9.75, 6.14, 49.2], [-14.39, 3.72, 49.0], [-13.15, 5.52, 49.12], [-12.21, -0.45, 49.04], [-11.12, 4.51, 48.82], [-10.14, -0.74, 48.8], [-8.01, -1.2, 48.93], [-1.19, -0.1, 48.65], [-7.87, 5.24, 48.64], [-12.6, 2.75, 48.57], [-10.08, 7.48, 47.48], [-10.19, 0.72, 47.26], [-14.95, 4.59, 47.14], [-10.2, -2.18, 47.21], [-13.35, 6.3, 47.05], [-6.36, 8.04, 47.17], [-13.13, -2.94, 46.9], [-11.23, 5.51, 46.86], [-8.12, 6.68, 46.94], [-2.68, 9.36, 46.8], [-4.6, -0.86, 45.51], [-9.9, -0.73, 45.42], [-7.88, -1.79, 45.45], [-9.31, 3.81, 45.2], [-7.63, 5.34, 45.16], [-14.66, 3.57, 45.14], [-11.98, -0.13, 45.14], [-13.4, 5.46, 44.89], [-11.38, 4.4, 44.89], [-2.61, 7.99, 44.82], [-6.54, 8.3, 43.54], [-13.17, -3.01, 43.43], [-10.06, -1.8, 43.45], [-8.14, 6.62, 43.39], [-9.94, 7.86, 43.29], [-2.85, 9.57, 43.26], [-11.05, 5.88, 43.18], [-6.33, -0.92, 43.13], [-11.08, 2.94, 43.09], [-13.17, 6.71, 43.02], [-8.72, 0.97, 41.71], [-13.47, -1.56, 41.63], [-6.02, 7.3, 41.61], [-13.3, 5.04, 41.5], [-10.13, -0.78, 41.38], [-11.14, 4.45, 41.38], [-8.99, 3.86, 41.27], [-8.21, -1.89, 41.16], [-6.8, -0.01, 41.13], [-11.55, -2.54, 41.06], [-3.08, 9.16, 39.75], [-11.21, 5.95, 39.68], [-7.91, 6.32, 39.64], [-11.24, 3.01, 39.59], [-6.31, 8.01, 39.48], [-13.4, 6.3, 39.51], [-6.09, -1.22, 39.38], [-10.22, 0.24, 39.32], [-15.16, 4.93, 39.34], [-9.71, 7.57, 39.23], [-11.65, -2.59, 37.93], [-10.92, 4.5, 37.88], [-0.84, -0.05, 37.87], [-8.3, -1.43, 37.65], [-14.66, 3.58, 37.6], [-7.62, 5.32, 37.6], [-12.99, 5.1, 37.56], [-6.35, 7.2, 37.33], [-10.36, -0.83, 37.33], [-9.63, 6.26, 37.27], [-13.59, 6.58, 35.96], [-6.12, -1.28, 35.88], [-11.08, 3.4, 35.93], [-15.21, 4.87, 35.85], [-2.9, 9.6, 35.74], [-9.91, 7.82, 35.68], [-10.04, 0.65, 35.64], [-13.38, -2.63, 35.55], [-10.07, -2.28, 35.54], [-6.11, 8.43, 35.47], [-9.75, 6.17, 34.13], [-14.52, 3.65, 34.09], [-13.1, 5.51, 34.1], [-12.26, -0.16, 33.9], [-11.16, 4.43, 33.82], [-10.1, -0.8, 33.71], [-7.96, -1.43, 33.7], [-1.18, -0.18, 33.64], [-7.79, 5.21, 33.45], [-12.58, 2.68, 33.49], [-10.21, 7.26, 32.23], [-10.24, 0.79, 32.08], [-15.04, 4.6, 32.18], [-10.28, -2.41, 32.29], [-13.41, 6.21, 32.01], [-6.38, 8.04, 32.06], [-13.25, -3.06, 31.84], [-11.33, 5.38, 31.85], [-8.13, 6.85, 31.81], [-2.65, 9.25, 31.82], [-1.7, 2.65, 49.2], [-6.34, 0.24, 49.0], [-5.09, 2.03, 49.12], [-6.17, 6.52, 49.04], [-3.07, 1.02, 48.82], [-4.1, 6.23, 48.8], [-1.97, 5.77, 48.93], [-9.24, 3.39, 48.65], [-13.91, -1.73, 48.64], [-4.55, -0.74, 48.57], [-2.03, 3.99, 47.48], [-4.15, 7.69, 47.26], [-6.9, 1.11, 47.14], [-4.16, 4.79, 47.21], [-5.3, 2.82, 47.05], [-12.4, 1.07, 47.17], [-7.09, 4.03, 46.9], [-3.17, 2.03, 46.86], [-14.16, -0.29, 46.94], [-8.72, 2.38, 46.8], [-12.65, 2.63, 45.51], [-3.86, 6.24, 45.42], [-1.84, 5.18, 45.45], [-1.26, 0.32, 45.2], [-13.67, -1.63, 45.16], [-6.61, 0.09, 45.14], [-5.94, 6.85, 45.14], [-5.35, 1.98, 44.89], [-3.33, 0.92, 44.89], [-8.64, 1.01, 44.82], [-12.57, 1.33, 43.54], [-7.13, 3.96, 43.43], [-4.02, 5.17, 43.45], [-14.18, -0.35, 43.39], [-1.89, 4.37, 43.29], [-8.89, 2.59, 43.26], [-3.0, 2.4, 43.18], [-14.38, 2.57, 43.13], [-3.03, -0.54, 43.09], [-5.12, 3.22, 43.02], [-2.68, 7.95, 41.71], [-7.43, 5.42, 41.63], [-12.06, 0.33, 41.61], [-5.25, 1.56, 41.5], [-4.1, 6.19, 41.38], [-3.09, 0.96, 41.38], [-0.94, 0.37, 41.27], [-2.17, 5.08, 41.16], [-14.85, 3.48, 41.13], [-5.52, 4.44, 41.06], [-9.11, 2.19, 39.75], [-3.16, 2.47, 39.68], [-13.95, -0.65, 39.64], [-3.19, -0.47, 39.59], [-12.35, 1.04, 39.48], [-5.35, 2.82, 39.51], [-14.14, 2.27, 39.38], [-4.18, 7.21, 39.32], [-7.11, 1.45, 39.34], [-1.66, 4.08, 39.23], [-5.61, 4.38, 37.93], [-2.87, 1.01, 37.88], [-8.89, 3.44, 37.87], [-2.26, 5.54, 37.65], [-6.61, 0.09, 37.6], [-13.66, -1.65, 37.6], [-4.94, 1.61, 37.56], [-12.39, 0.23, 37.33], [-4.32, 6.14, 37.33], [-1.58, 2.77, 37.27], [-5.54, 3.09, 35.96], [-14.17, 2.21, 35.89], [-3.03, -0.09, 35.93], [-7.15, 1.39, 35.83], [-8.93, 2.63, 35.74], [-1.86, 4.33, 35.69], [-4.01, 7.62, 35.63], [-7.35, 4.34, 35.55], [-4.04, 4.7, 35.54], [-12.15, 1.46, 35.48], [-1.67, 2.71, 34.14], [-6.44, 0.16, 34.07], [-5.03, 2.03, 34.09], [-6.26, 6.81, 33.9], [-3.08, 0.96, 33.82], [-4.08, 6.18, 33.71], [-1.94, 5.56, 33.72], [-9.23, 3.3, 33.62], [-13.81, -1.73, 33.45], [-4.52, -0.81, 33.47], [-2.12, 3.83, 32.25], [-4.25, 7.77, 32.12], [-6.89, 1.09, 32.13], [-4.21, 4.58, 32.27], [-5.28, 2.73, 31.99], [-12.36, 1.11, 32.07], [-7.15, 3.88, 31.87], [-3.16, 1.92, 31.88], [-14.12, -0.03, 31.83], [-8.6, 2.24, 31.82]], "relaxed_positions_A": [[-12.07, 2.33, 6.8], [-10.06, 1.17, 8.07], [-10.06, 1.16, 10.87], [-12.08, 2.32, 12.14], [-10.06, 1.16, 15.27], [-12.08, 2.32, 16.54], [-12.08, 2.32, 19.33], [-10.06, 1.16, 20.59], [-12.08, 2.32, 23.72], [-10.07, 1.16, 24.97], [-10.12, 1.04, 27.74], [-12.09, 2.28, 29.02], [-14.08, 5.82, 6.8], [-12.07, 4.66, 8.07], [-12.08, 4.65, 10.87], [-14.09, 5.81, 12.14], [-12.08, 4.65, 15.27], [-14.09, 5.81, 16.54], [-14.09, 5.81, 19.33], [-12.08, 4.65, 20.59], [-14.09, 5.81, 23.72], [-12.07, 4.64, 24.99], [-12.01, 4.64, 27.78], [-14.08, 5.78, 28.95], [-8.04, 2.33, 6.8], [-6.03, 1.17, 8.07], [-6.04, 1.16, 10.87], [-8.05, 2.32, 12.14], [-6.04, 1.16, 15.27], [-8.05, 2.32, 16.54], [-8.05, 2.32, 19.33], [-6.04, 1.16, 20.59], [-8.05, 2.32, 23.72], [-6.04, 1.16, 24.96], [-6.0, 1.1, 27.72], [-8.09, 2.32, 28.83], [-10.06, 5.82, 6.8], [-8.05, 4.66, 8.07], [-8.05, 4.65, 10.87], [-10.06, 5.81, 12.14], [-8.05, 4.65, 15.27], [-10.06, 5.81, 16.54], [-10.06, 5.81, 19.33], [-8.05, 4.65, 20.59], [-10.06, 5.81, 23.72], [-8.05, 4.66, 25.0], [-8.03, 4.77, 27.8], [-10.06, 5.81, 29.11], [-10.06, -1.16, 6.8], [-10.06, 8.14, 8.07], [-10.06, 8.13, 10.87], [-10.06, -1.16, 12.14], [-10.06, 8.13, 15.27], [-10.06, -1.16, 16.54], [-10.06, -1.16, 19.33], [-10.06, 8.13, 20.59], [-10.06, -1.16, 23.72], [-10.06, 8.14, 25.0], [-10.09, 8.11, 27.8], [-10.07, -1.2, 29.12], [-4.02, 2.33, 6.8], [-2.01, 1.17, 8.07], [-2.01, 1.16, 10.87], [-4.03, 2.32, 12.14], [-2.01, 1.16, 15.27], [-4.03, 2.32, 16.54], [-4.03, 2.32, 19.33], [-2.01, 1.16, 20.59], [-4.03, 2.32, 23.72], [-2.02, 1.17, 24.99], [-1.94, 1.22, 27.77], [-4.06, 2.33, 28.97], [-6.03, 5.82, 6.8], [-4.02, 4.66, 8.07], [-4.03, 4.65, 10.87], [-6.04, 5.81, 12.14], [-4.03, 4.65, 15.27], [-6.04, 5.81, 16.54], [-6.04, 5.81, 19.33], [-4.03, 4.65, 20.59], [-6.04, 5.81, 23.72], [-4.03, 4.66, 25.0], [-4.08, 4.7, 27.8], [-6.04, 5.81, 29.18], [-6.03, -1.16, 6.8], [-6.03, 8.14, 8.07], [-6.04, 8.13, 10.87], [-6.04, -1.16, 12.14], [-6.04, 8.13, 15.27], [-6.04, -1.16, 16.54], [-6.04, -1.16, 19.33], [-6.04, 8.13, 20.59], [-6.04, -1.16, 23.72], [-6.04, 8.13, 24.98], [-6.08, 8.05, 27.78], [-6.03, -1.17, 29.08], [-14.08, -1.16, 6.8], [-12.07, -2.32, 8.07], [-12.08, -2.32, 10.87], [-14.09, -1.16, 12.14], [-12.08, -2.32, 15.27], [-14.09, -1.16, 16.54], [-14.09, -1.16, 19.33], [-12.08, -2.32, 20.59], [-14.09, -1.16, 23.72], [-12.07, -2.32, 25.0], [-12.1, -2.29, 27.8], [-14.08, -1.2, 29.17], [-2.01, 5.82, 6.8], [-14.08, 1.17, 8.07], [-14.09, 1.16, 10.87], [-2.01, 5.81, 12.14], [-14.09, 1.16, 15.27], [-2.01, 5.81, 16.54], [-2.01, 5.81, 19.33], [-14.09, 1.16, 20.59], [-2.01, 5.81, 23.72], [-14.09, 1.16, 25.01], [-14.14, 1.07, 27.82], [-2.03, 5.77, 29.11], [-4.02, 9.3, 6.8], [-2.01, 8.14, 8.07], [-2.01, 8.13, 10.87], [-4.03, 9.3, 12.14], [-2.01, 8.13, 15.27], [-4.03, 9.3, 16.54], [-4.03, 9.3, 19.33], [-2.01, 8.13, 20.59], [-4.03, 9.3, 23.72], [-2.01, 8.13, 24.97], [-2.01, 8.05, 27.76], [-4.03, 9.31, 28.96], [-9.74, 6.15, 49.17], [-14.38, 3.73, 48.98], [-13.14, 5.52, 49.09], [-12.2, -0.44, 49.02], [-11.11, 4.52, 48.8], [-10.13, -0.73, 48.78], [-8.0, -1.19, 48.9], [-1.18, -0.09, 48.63], [-7.86, 5.25, 48.62], [-12.6, 2.76, 48.54], [-10.07, 7.49, 47.46], [-10.18, 0.73, 47.24], [-14.94, 4.6, 47.12], [-10.19, -2.17, 47.19], [-13.34, 6.31, 47.03], [-6.35, 8.05, 47.14], [-13.12, -2.93, 46.88], [-11.22, 5.52, 46.84], [-8.11, 6.69, 46.92], [-2.67, 9.37, 46.78], [-4.59, -0.85, 45.49], [-9.89, -0.72, 45.39], [-7.87, -1.78, 45.43], [-9.3, 3.82, 45.17], [-7.62, 5.35, 45.14], [-14.65, 3.58, 45.12], [-11.97, -0.12, 45.12], [-13.39, 5.47, 44.87], [-11.37, 4.41, 44.87], [-2.6, 8.0, 44.79], [-6.53, 8.31, 43.52], [-13.16, -3.0, 43.41], [-10.05, -1.79, 43.43], [-8.13, 6.63, 43.36], [-9.93, 7.87, 43.27], [-2.84, 9.58, 43.24], [-11.04, 5.89, 43.16], [-6.32, -0.91, 43.11], [-11.07, 2.95, 43.06], [-13.16, 6.72, 42.99], [-8.71, 0.98, 41.69], [-13.46, -1.55, 41.61], [-6.01, 7.31, 41.58], [-13.29, 5.05, 41.47], [-10.13, -0.77, 41.36], [-11.13, 4.46, 41.36], [-8.98, 3.86, 41.25], [-8.2, -1.88, 41.14], [-6.79, 0.0, 41.11], [-11.54, -2.53, 41.04], [-3.07, 9.17, 39.73], [-11.2, 5.96, 39.66], [-7.9, 6.33, 39.61], [-11.23, 3.02, 39.57], [-6.3, 8.02, 39.45], [-13.39, 6.31, 39.49], [-6.08, -1.21, 39.36], [-10.21, 0.25, 39.3], [-15.15, 4.94, 39.32], [-9.7, 7.58, 39.21], [-11.64, -2.58, 37.91], [-10.91, 4.51, 37.86], [-0.83, -0.04, 37.85], [-8.29, -1.42, 37.62], [-14.66, 3.59, 37.58], [-7.61, 5.33, 37.58], [-12.98, 5.11, 37.54], [-6.34, 7.21, 37.31], [-10.35, -0.82, 37.3], [-9.62, 6.26, 37.25], [-13.58, 6.59, 35.96], [-6.11, -1.28, 35.85], [-11.07, 3.41, 35.88], [-15.19, 4.89, 35.82], [-2.88, 9.61, 35.73], [-9.9, 7.83, 35.68], [-10.03, 0.66, 35.59], [-13.37, -2.62, 35.51], [-10.07, -2.27, 35.5], [-6.1, 8.44, 35.46], [-9.74, 6.18, 34.1], [-14.51, 3.66, 34.08], [-13.08, 5.52, 34.09], [-12.28, -0.15, 33.87], [-11.15, 4.43, 33.81], [-10.1, -0.79, 33.71], [-7.96, -1.41, 33.68], [-1.16, -0.17, 33.62], [-7.79, 5.21, 33.42], [-12.57, 2.69, 33.46], [-10.21, 7.29, 32.25], [-10.24, 0.8, 32.04], [-15.04, 4.62, 32.17], [-10.28, -2.39, 32.26], [-13.4, 6.23, 32.03], [-6.39, 8.04, 32.07], [-13.27, -3.05, 31.76], [-11.34, 5.4, 31.81], [-8.14, 6.87, 31.74], [-2.65, 9.25, 31.82], [-1.69, 2.66, 49.17], [-6.33, 0.25, 48.98], [-5.08, 2.04, 49.09], [-6.16, 6.53, 49.02], [-3.06, 1.03, 48.8], [-4.09, 6.24, 48.78], [-1.96, 5.78, 48.9], [-9.23, 3.4, 48.63], [-13.9, -1.73, 48.62], [-4.54, -0.73, 48.54], [-2.02, 4.0, 47.46], [-4.14, 7.7, 47.24], [-6.89, 1.12, 47.12], [-4.15, 4.8, 47.19], [-5.29, 2.82, 47.03], [-12.39, 1.08, 47.14], [-7.09, 4.04, 46.88], [-3.16, 2.04, 46.84], [-14.15, -0.28, 46.92], [-8.71, 2.39, 46.78], [-12.64, 2.64, 45.49], [-3.85, 6.25, 45.39], [-1.83, 5.19, 45.43], [-1.25, 0.33, 45.17], [-13.66, -1.63, 45.14], [-6.6, 0.09, 45.12], [-5.93, 6.85, 45.12], [-5.34, 1.98, 44.87], [-3.32, 0.92, 44.87], [-8.64, 1.02, 44.79], [-12.56, 1.34, 43.52], [-7.12, 3.97, 43.41], [-4.01, 5.18, 43.43], [-14.17, -0.34, 43.36], [-1.88, 4.38, 43.27], [-8.88, 2.6, 43.24], [-2.99, 2.41, 43.16], [-14.37, 2.58, 43.11], [-3.02, -0.53, 43.06], [-5.11, 3.23, 42.99], [-2.67, 7.96, 41.69], [-7.42, 5.43, 41.61], [-12.05, 0.34, 41.58], [-5.24, 1.57, 41.47], [-4.09, 6.2, 41.36], [-3.08, 0.97, 41.36], [-0.93, 0.38, 41.25], [-2.16, 5.09, 41.14], [-14.84, 3.49, 41.11], [-5.51, 4.44, 41.04], [-9.1, 2.2, 39.73], [-3.15, 2.48, 39.66], [-13.94, -0.64, 39.61], [-3.18, -0.46, 39.57], [-12.34, 1.05, 39.45], [-5.34, 2.83, 39.49], [-14.14, 2.28, 39.36], [-4.17, 7.22, 39.3], [-7.1, 1.46, 39.32], [-1.65, 4.09, 39.21], [-5.6, 4.39, 37.91], [-2.86, 1.02, 37.86], [-8.88, 3.45, 37.85], [-2.25, 5.55, 37.62], [-6.6, 0.1, 37.58], [-13.65, -1.64, 37.58], [-4.93, 1.62, 37.54], [-12.38, 0.24, 37.31], [-4.32, 6.15, 37.3], [-1.57, 2.78, 37.25], [-5.53, 3.1, 35.95], [-14.16, 2.21, 35.85], [-3.02, -0.08, 35.89], [-7.14, 1.4, 35.81], [-8.92, 2.64, 35.73], [-1.85, 4.35, 35.69], [-4.0, 7.63, 35.59], [-7.34, 4.35, 35.51], [-4.04, 4.71, 35.5], [-12.15, 1.47, 35.47], [-1.65, 2.71, 34.12], [-6.44, 0.16, 34.07], [-5.01, 2.04, 34.08], [-6.27, 6.81, 33.87], [-3.08, 0.95, 33.83], [-4.07, 6.18, 33.7], [-1.94, 5.57, 33.7], [-9.22, 3.32, 33.6], [-13.81, -1.74, 33.43], [-4.51, -0.8, 33.46], [-2.12, 3.83, 32.26], [-4.26, 7.77, 32.06], [-6.9, 1.1, 32.12], [-4.2, 4.59, 32.22], [-5.27, 2.74, 32.01], [-12.36, 1.11, 32.07], [-7.15, 3.89, 31.81], [-3.17, 1.92, 31.85], [-14.14, -0.03, 31.75], [-8.61, 2.25, 31.82]], "largest_force_eV_per_A": 0.036}, "run_times": ["structure search with the learned potential PET-MAD and D3 (332 atoms): 884 s on 16 vCPUs (AMD EPYC).", "r²SCAN+rVV10 potentials and edges of a bulk crystal in our DFT code, 2 runs (8 to 40 atoms): 8 to 9 s each on 16 vCPUs (AMD EPYC, Intel Xeon).", "HSE06 band edges of a bulk crystal in our DFT code (8 atoms): 14 s on 16 vCPUs (Intel Xeon).", "HSE06 band edges of a bulk crystal in our DFT code (40 atoms): 12 s on 60 vCPUs (AMD EPYC).", "r²SCAN+rVV10 relaxation of a slab in our DFT code, 2 runs (332 atoms): 1,662 to 1,963 s each on 60 vCPUs (Intel Xeon).", "r²SCAN+rVV10 single point of a slab in our DFT code, 2 runs (332 atoms): 461 to 517 s each on 60 vCPUs (Intel Xeon).", "r²SCAN+rVV10 relaxation of a slab in our DFT code, 3 runs (132 to 200 atoms): 181 to 456 s each on 16 vCPUs (Intel Xeon).", "r²SCAN+rVV10 single point of a slab in our DFT code, 3 runs (132 to 200 atoms): 135 to 145 s each on 16 vCPUs (AMD EPYC, Intel Xeon)."]}